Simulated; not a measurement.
{"formula": "BaBiAtO6", "space_group": "P312", "property": "band gap", "method": {"name": "HSE06, without phonons or spin–orbit coupling, but for the values that name the coupling", "program": "dft", "known_error": "In our tests on 150 semiconductors to which it gave 1 to 4 eV, HSE06 missed the measured gap by 0.3 eV on average, and was up to about 1 eV too narrow in ionic ones."}, "notes": ["HSE06's band edges were sought on its k-mesh, at points where the ground state's bands lie at or near their edges, and where its own levels pointed to a narrower gap. So a place that symmetry doesn't fix is usually taken from those bands, and is only rough.", "The change that spin–orbit coupling makes to the gap is from HSE06 made self-consistent with it.", "In our tests on 16 gaps under 4 eV, HSE06 with the coupling was 0.2 eV narrower than measured on average, and it can be 1 eV narrower in an ionic crystal.", "Coordinates of k are in the reciprocal axes of the conventional cell.", "The remaining notes are on the crystal's structure and ground state.", "Nearly all the compounds of At from which the hull is built are copies of like elements' compounds, so a missing competing phase is likelier than usual.", "Spin–orbit coupling, left out unless a result names it, is strong in At. In our r²SCAN tests it raised four astatides' formation energies by 0.2 eV per At atom, lowered KAtF₄'s by as much, and narrowed the astatides' gaps by up to 0.9 eV."], "structure": {"cell": {"a": 5.74, "c": 5.669}, "sites": [["Ba", "1a", 0, 0, 0], ["Bi", "1d", "1/3", "2/3", 0.5], ["At", "1f", "2/3", "1/3", 0.5], ["O", "6l", 0.007, 0.3841, 0.7067]], "relaxed_in": "r²SCAN", "starting_structure": "a guess, made by putting other elements into another crystal's structure, with its cell estimated from like compounds, by learned potentials and a fit to DFT's volumes"}, "values": {"band_gap_eV": 2.92, "gap_type": "indirect", "valence_top_at": "near k = (0.66, −0.33, 0.49)", "conduction_bottom_at": "Γ", "least_direct_gap_eV": 3.17, "least_direct_gap_at": "near k = (0.32, 0.32, 0.31)", "band_gap_with_spin_orbit_eV": 2.81, "gap_type_with_spin_orbit": "direct, or nearly so", "least_direct_gap_with_spin_orbit_eV": 2.81}, "ground_state": {"method": "r²SCAN", "program": "dft", "energy_above_hull_meV_per_atom": 32, "band_gap_eV": 2.16, "band_gap_with_spin_orbit_eV": 2.16, "magnetic_order": "none"}, "run_times": {"this_property": ["HSE06 single point with band energies, 2 runs (9 atoms, bands at 2 k-points): 23 s (3×3×3 k-mesh) and 40 s (4×4×4 k-mesh) on 16 vCPUs (Intel Xeon).", "HSE06+SOC single point with band energies (9 atoms, 3×3×3 k-mesh, bands at 2 k-points): 2.5 min on 16 vCPUs (Intel Xeon).", "Together these used 56 vCPU-minutes."]}}